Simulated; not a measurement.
{"material": "I-42m Cu₂ZnGeSe₄(001) on F-43m VFeSb(100)", "family": "junctions of semiconductors and insulators", "design": {"substrate": "VFeSb", "film": "Cu2ZnGeSe4", "fit": 1}, "method": "One abrupt interface between two stoichiometric slabs in vacuum, at 0 K, with the film strained to the substrate. Indices are on the axes of each space group's standard setting. Each crystal was relaxed beforehand in r²SCAN+rVV10 in VASP. The learned potential PET-MAD ranked its faces and endings, and with D3 chose the arrangement, and but for magnetic metals and some other magnets set the film's thinning and inner displacements and each slab's far face, which DFT holds as they are. r²SCAN+rVV10 in our DFT code (PAW, 480 eV, dipole correction) relaxed up to 6 Å on each side of the interface, and the same atoms of each slab alone, for up to three pairs of endings. The values are those of the pair with the highest work of separation less the cost of its two cuts, which is the potential's less what the bare slabs gain in DFT. Band edges are those of the unstrained bulk crystals in HSE06, plus any spin–orbit shift from r²SCAN in VASP, lined up by the atoms' potentials in each slab's middle, and followed to the interface along any field there.", "check_against_measurements": {"summary": "The valence offsets were compared with published measurements on 103 pairs, whatever face was measured, and the conduction offsets on 40, many of them derived from measured gaps. They were 0.91 and 0.93 eV off (root mean square). Half of the valence offsets were within 0.38 eV, but 19 missed by over 1 eV, and the worst by 3.9 eV. Sorted afterwards, those with a face that is said to be made neutral by a partly filled plane, or with a warning of a field, did no better than predicting no change, and those with a gap of over 6 eV were about 1.2 eV off. The work and the dipole are unchecked. About a fifth of the library was added after this comparison: most of its magnets, ordered alloys and semimetals, every crystal of over 24 atoms, and those with Pr, Nd or a noble gas.", "properties": {"valence offset": {"bar": "missed, with a mean error in a change of 0.92 eV, against a bar of 0.35 and 1.76 for predicting no change", "least_change_taken_as_resolved": "0.95 eV"}, "conduction offset": {"bar": "missed, with a mean error in a change of 0.70 eV, against a bar of 0.35 and 1.42 for predicting no change", "least_change_taken_as_resolved": "0.95 eV"}}}, "warnings": ["Nothing tests how far the two crystals would react in time, or whether this interface could be grown. Other faces, endings or oxygen contents can give very different values."], "caution": "Some of these results are doubtful; see the notes after them.", "substrate": {"formula": "VFeSb", "space_group": "F-43m", "lattice_lengths_A": [5.738, 5.738, 5.738], "face": "(100)", "cells_in_the_ending": 2, "outer_planes_before_relaxing": "Fe, V₂Sb₂ at 1.4 Å, Fe₂ at 2.9 Å", "on_the_relaxed_bare_face": "each element's outermost atom lies at a depth of 0.0 Å for Fe, 0.9 Å for Sb and 1.3 Å for V", "hse06_gap_eV": 1.44, "r2scan_rvv10_gap_without_spin_orbit_coupling_eV": 0.6, "spin_orbit_coupling_included": true, "bare_ionisation_energy_eV": 4.61, "bare_electron_affinity_eV": 3.17}, "film": {"formula": "Cu2ZnGeSe4", "space_group": "I-42m", "lattice_lengths_A": [5.562, 5.562, 11.136], "face": "(001)", "cells_in_the_ending": 1, "outer_planes_before_relaxing": "Cu, Se₂ at 1.3 Å, ZnGe at 2.8 Å (the cut goes through a plane of Cu₂, and leaves it partly filled, with Cu)", "on_the_relaxed_bare_face": "each element's outermost atom lies at a depth of 0.0 Å for Cu, 0.2 Å for Se, 1.5 Å for Zn and 1.6 Å for Ge", "note": "The lattice lengths are the unstrained crystal's, and the bare levels the strained film's.", "hse06_gap_eV": 0.8, "r2scan_rvv10_gap_without_spin_orbit_coupling_eV": 0.11, "spin_orbit_coupling_included": true, "bare_ionisation_energy_eV": 5.26, "bare_electron_affinity_eV": 4.46}, "fit": "1 cell of Cu₂ZnGeSe₄(001) on 2 of VFeSb(100), with [100] along [001], in 32.9 Å² and 80 atoms; the film is strained by +3.2% and +3.2% in the plane and −4.1% along its normal", "values": {"valence_offset_eV": 0.27, "conduction_offset_eV": -0.37, "work_of_separation_J_per_m2": 2.29, "shortest_distance_across_A": 2.37, "interface_dipole_eV": 0.92, "alignment": "straddling (type I), with the lower conduction edge in Cu₂ZnGeSe₄ and the higher valence edge in Cu₂ZnGeSe₄"}, "standard_errors": {}, "definitions": {"valence_offset_eV": "The film's valence edge less the substrate's.", "conduction_offset_eV": "The film's conduction edge less the substrate's.", "work_of_separation_J_per_m2": "The energy to part the interface into two relaxed slabs, with the film still strained.", "shortest_distance_across_A": "The shortest distance between an atom of the substrate and one of the film.", "interface_dipole_eV": "How far joining raises the film's levels against the substrate's, from where a common vacuum level puts them."}, "search": ["the learned potential PET-MAD, with D3's dispersion, relaxed 32 placings, and has a work of separation of 2.15 J/m² for this one", "VFeSb(100) is made neutral by a partly filled outer plane, and ends, before relaxing and in 2 cells of its face, in Fe, V₂Sb₂ at 1.4 Å, Fe₂ at 2.9 Å", "Cu₂ZnGeSe₄ ends, before relaxing and in one cell of its face, in Cu, Se₂ at 1.3 Å, ZnGe at 2.8 Å (the cut goes through a plane of Cu₂, and leaves it partly filled, with Cu)"], "other_endings": [], "bonding": "shortest distance across 2.37 Å (Se–Fe, the film's atom first); contacts within 1.17 times their covalent radii and 0.7 Å of both atoms' shortest: Se–Fe 6.1 per nm² at 2.37 Å, Cu–Sb 6.1 per nm² at 2.54 Å, Cu–V 6.1 per nm² at 2.63 Å, Se–V 6.1 per nm² at 2.65 Å", "structure": {"cell_A": [[4.058, 4.058, 0.0], [-4.058, 4.058, 0.0], [0.0, 0.0, 56.0]], "symbols": "Fe V Sb V Sb Fe Fe V Sb V Sb Fe Fe V Sb V Sb Fe Fe V Sb V Sb Fe Fe V Sb V Sb Fe Fe V Sb V Sb Fe Fe V Sb V Sb Fe Fe V Sb V Sb Fe Cu Se Se Zn Ge Se Se Cu Cu Se Se Zn Ge Se Se Cu Cu Se Se Zn Ge Se Se Cu Cu Se Se Zn Ge Se Se Cu", "substrate_atoms": 48, "positions_from_the_learned_potential_A": [[-0.0, 6.09, 6.54], [-1.72, 6.09, 7.84], [-0.01, 3.74, 7.46], [1.7, 6.09, 7.84], [-0.01, 0.32, 7.46], [-2.03, 4.06, 9.08], [2.02, 4.06, 9.08], [-0.0, 0.0, 10.46], [-2.03, 2.03, 10.56], [0.0, 4.06, 10.46], [2.03, 2.03, 10.56], [-0.0, 6.09, 11.95], [0.0, 2.03, 11.95], [2.03, 2.03, 13.39], [-0.0, 4.06, 13.39], [-2.03, 2.03, 13.39], [0.0, 0.0, 13.39], [-2.03, 4.06, 14.82], [2.03, 4.06, 14.82], [-4.06, 4.06, 16.26], [-2.03, 2.03, 16.26], [0.0, 4.06, 16.26], [2.03, 2.03, 16.26], [0.0, 6.09, 17.69], [0.0, 2.03, 17.69], [2.03, 2.03, 19.13], [0.0, 4.06, 19.13], [-2.03, 2.03, 19.13], [0.0, 0.0, 19.13], [-2.03, 4.06, 20.56], [2.03, 4.06, 20.56], [-4.06, 4.06, 21.99], [-2.03, 2.03, 21.99], [0.0, 4.06, 21.99], [2.03, 2.03, 21.99], [0.0, 6.09, 23.43], [0.0, 2.03, 23.43], [-2.02, 6.09, 24.86], [-0.0, 4.05, 24.85], [2.02, 6.08, 24.86], [-4.05, 4.06, 24.85], [-2.02, 4.05, 26.3], [2.03, 4.05, 26.28], [0.02, 0.07, 27.69], [1.95, 6.07, 27.73], [-0.01, 3.98, 27.69], [-1.95, 6.09, 27.73], [0.0, 2.01, 28.94], [0.0, 2.01, 49.46], [1.84, 6.16, 49.33], [-1.83, 5.99, 49.33], [2.03, 4.04, 47.95], [-2.03, 4.04, 47.9], [-4.01, 4.06, 46.49], [-0.04, 4.04, 46.5], [0.0, 6.08, 45.22], [0.0, 2.02, 45.22], [2.03, 2.06, 43.95], [2.04, 6.02, 43.95], [-2.02, 4.04, 42.55], [2.03, 4.05, 42.55], [0.05, 4.05, 41.15], [4.01, 4.05, 41.16], [0.0, 2.02, 39.88], [0.0, 6.08, 39.88], [-2.03, 2.06, 38.61], [-2.02, 6.02, 38.61], [2.03, 4.04, 37.21], [-2.02, 4.05, 37.21], [-4.0, 4.05, 35.81], [-0.04, 4.05, 35.82], [0.01, 6.07, 34.56], [0.01, 2.02, 34.54], [2.05, 2.06, 33.25], [2.03, 6.04, 33.25], [-2.03, 4.05, 31.95], [2.02, 4.06, 31.8], [-0.11, 3.91, 30.36], [0.1, 0.12, 30.37], [-0.0, 6.08, 29.36]], "relaxed_positions_A": [[-0.0, 6.09, 6.54], [-1.72, 6.09, 7.84], [-0.01, 3.74, 7.46], [1.7, 6.09, 7.84], [-0.01, 0.32, 7.46], [-2.03, 4.06, 9.08], [2.02, 4.06, 9.08], [-0.0, 0.0, 10.46], [-2.03, 2.03, 10.56], [0.0, 4.06, 10.46], [2.03, 2.03, 10.56], [0.0, 6.09, 11.95], [0.0, 2.03, 11.95], [2.03, 2.03, 13.39], [0.0, 4.06, 13.39], [-2.03, 2.03, 13.39], [0.0, 0.0, 13.39], [-2.03, 4.06, 14.82], [2.03, 4.06, 14.82], [-4.06, 4.06, 16.26], [-2.03, 2.03, 16.26], [0.0, 4.06, 16.26], [2.03, 2.03, 16.26], [0.0, 6.09, 17.69], [0.0, 2.03, 17.69], [2.03, 2.03, 19.13], [0.0, 4.06, 19.13], [-2.03, 2.03, 19.13], [0.0, 0.0, 19.13], [-2.03, 4.06, 20.56], [2.03, 4.06, 20.56], [-4.06, 4.06, 21.99], [-2.03, 2.03, 21.99], [0.0, 4.06, 21.99], [2.03, 2.03, 21.99], [0.0, 6.09, 23.43], [0.0, 2.03, 23.43], [-2.02, 6.09, 24.86], [-0.01, 4.06, 24.86], [2.02, 6.08, 24.86], [-4.05, 4.06, 24.86], [-2.03, 4.06, 26.31], [2.03, 4.06, 26.28], [0.01, 0.07, 27.75], [1.97, 6.07, 27.72], [-0.01, 3.98, 27.75], [-1.97, 6.1, 27.72], [0.0, 2.02, 28.98], [0.01, 2.02, 49.52], [1.84, 6.17, 49.38], [-1.83, 5.99, 49.38], [2.04, 4.05, 48.01], [-2.03, 4.05, 47.95], [-4.01, 4.06, 46.55], [-0.04, 4.05, 46.55], [0.0, 6.08, 45.27], [0.0, 2.03, 45.27], [2.03, 2.07, 44.0], [2.04, 6.03, 44.0], [-2.02, 4.05, 42.61], [2.03, 4.05, 42.6], [0.05, 4.06, 41.21], [4.02, 4.05, 41.21], [0.0, 2.02, 39.93], [0.0, 6.08, 39.93], [-2.02, 2.07, 38.66], [-2.02, 6.03, 38.66], [2.03, 4.05, 37.26], [-2.02, 4.05, 37.26], [-4.0, 4.06, 35.87], [-0.04, 4.05, 35.87], [0.01, 6.08, 34.6], [0.01, 2.03, 34.59], [2.04, 2.05, 33.3], [2.03, 6.06, 33.3], [-2.03, 4.05, 31.98], [2.03, 4.05, 31.83], [-0.1, 3.92, 30.39], [0.1, 0.13, 30.4], [-0.0, 6.08, 29.33]], "largest_force_eV_per_A": 0.051}, "notes_on_the_results": {"known_limit": "Our DFT code often warns that a k-mesh, which is shifted off Γ, lacks the crystal's symmetry. For 107 bulk crystals with that warning, the HSE06 gaps were within 0.1 eV of VASP's. Its effect on the slabs is untested. ", "warnings": ["Alone, the slab of VFeSb has states deep in its gap, as a face that isn't fully reconstructed does. Its bare levels, the dipole and the work may therefore be far from a real surface's, and so may the line-up where the crystals hardly bond.", "Cu₂ZnGeSe₄'s bare levels, and so the dipole, are those of its partly filled plane, and may be far from a real surface's. So may the line-up, where the crystals hardly bond.", "The joined cell has next to no gap in r²SCAN, so the offsets depend on how the states there are filled."]}, "run_times": ["structure search with the learned potential PET-MAD and D3 (80 atoms): 160 s on 16 vCPUs (AMD EPYC).", "r²SCAN+rVV10 potentials and edges of a bulk crystal in our DFT code, 2 runs (3 to 8 atoms): 7 to 9 s each on 16 vCPUs (Intel Xeon).", "HSE06 band edges of a bulk crystal in our DFT code, 2 runs (3 to 8 atoms): 12 to 13 s each on 16 vCPUs (AMD EPYC).", "r²SCAN+rVV10 relaxation of a slab in our DFT code, 3 runs (32 to 80 atoms): 86 to 601 s each on 16 vCPUs (AMD EPYC, Intel Xeon).", "r²SCAN+rVV10 single point of a slab in our DFT code, 3 runs (32 to 80 atoms): 32 to 193 s each on 16 vCPUs (AMD EPYC, Intel Xeon)."]}